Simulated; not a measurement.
{"material": "amorphous As₃₉Si₁₄S₂₈.₇Se₁₈.₃", "family": "chalcogenide glasses", "design": {"Ge": 0, "As": 39, "Sb": 0, "Si": 14, "Ga": 0, "chalcogens": {"S": 61, "Se": 39}}, "nominal_atomic_percent": {"As": 39, "Si": 14, "S": 28.67, "Se": 18.33}, "method": "One small cell of this glass, which a learned potential quenched from the melt. r²SCAN-D3 in the DFT code relaxed the atoms without spin, in a cell whose volume the potential had set, and HSE06 was run on the result. A gap lies between a cell's highest filled and lowest empty levels at Γ. The gap without tail states leaves about four orbitals per hundred atoms out of each band. The formation energy is from the elements' crystals, with no correction. The quench is many orders of magnitude faster than any real melt's, and the glass has no hydrogen or pores, so a deposited film may be denser or lighter. This composition may crystallise or unmix when it is really melted. In tests r²SCAN-D3 lowered the potential's resting cells by 20 to 75 meV/atom, so the potential's structures are approximate.", "check_against_measurements": "None of these values has been checked against measurements.", "atoms_in_the_cell": {"As": 30, "S": 22, "Se": 14, "Si": 11}, "shows_crystalline_order": false, "formation_energy_ev_per_atom": -0.225, "r2scan_gap_ev": 1.308, "r2scan_gap_without_tail_states_ev": 2.012, "hse06_gap_ev": 1.688, "hse06_gap_without_tail_states_ev": 2.507, "relaxation": {"converged": true, "steps": 8, "energy_change_ev": -1.543, "largest_force_left_ev_per_angstrom": 0.055}, "structure_from_the_learned_potential": {"cubic_cell_side_angstrom": 13.189, "positions_angstrom": {"As": [[7.36, 12.71, 8.634], [8.281, 5.26, 0.748], [0.128, 11.888, 5.568], [11.597, 6.859, 12.652], [0.825, 8.616, 7.394], [9.026, 6.979, 2.352], [7.058, 11.624, 12.745], [8.923, 0.351, 10.367], [2.363, 3.118, 12.375], [11.61, 3.438, 6.65], [11.462, 6.574, 1.918], [5.247, 11.407, 11.046], [12.735, 5.181, 8.104], [11.97, 4.556, 11.762], [7.633, 1.733, 7.509], [11.223, 0.014, 5.21], [11.58, 1.102, 7.444], [9.74, 4.057, 3.825], [7.077, 0.798, 12.015], [12.567, 10.679, 7.599], [8.563, 8.671, 0.614], [9.32, 4.344, 6.397], [1.159, 4.918, 11.027], [12.176, 3.673, 4.256], [4.753, 11.358, 4.702], [0.801, 0.512, 7.158], [10.116, 3.675, 1.226], [9.159, 6.862, 12.207], [8.675, 1.825, 3.83], [5.09, 11.731, 1.122]], "S": [[10.215, 11.811, 1.563], [6.334, 5.72, 6.071], [6.525, 2.608, 3.956], [7.35, 8.442, 8.245], [5.338, 8.22, 11.234], [2.151, 9.825, 2.894], [6.735, 12.242, 3.928], [7.321, 8.944, 5.043], [5.304, 0.48, 10.614], [2.707, 9.335, 6.329], [8.709, 2.382, 9.4], [2.378, 7.601, 0.182], [7.189, 5.426, 9.655], [4.919, 0.814, 1.413], [11.58, 0.841, 12.247], [5.219, 8.195, 1.598], [1.722, 1.181, 11.351], [0.928, 3.727, 9.13], [0.494, 12.347, 0.897], [2.845, 6.76, 3.741], [11.469, 10.432, 12.112], [3.626, 11.423, 12.618]], "Se": [[8.9, 11.558, 7.17], [12.044, 8.89, 2.287], [5.239, 11.192, 7.089], [0.822, 12.056, 8.918], [12.41, 1.379, 3.593], [13.001, 7.963, 5.304], [8.782, 1.708, 1.413], [9.875, 6.68, 6.254], [4.93, 5.149, 12.533], [0.834, 2.803, 1.051], [3.957, 5.878, 8.816], [3.705, 0.361, 4.747], [5.447, 2.696, 7.831], [10.924, 5.198, 9.69]], "Si": [[11.715, 12.199, 0.107], [4.463, 7.332, 12.977], [5.552, 0.781, 3.475], [7.694, 7.356, 6.43], [5.378, 6.184, 10.556], [0.396, 0.968, 12.978], [10.615, 9.848, 0.802], [1.893, 8.486, 4.55], [5.874, 4.925, 8.028], [3.14, 8.099, 2.111], [7.211, 10.056, 6.861]]}}, "structure_relaxed_by_dft": {"cubic_cell_side_angstrom": 13.189, "positions_angstrom": {"As": [[7.398, 12.869, 8.814], [8.441, 5.259, 0.726], [0.065, 11.77, 5.611], [11.828, 6.668, 12.561], [0.502, 8.514, 7.456], [9.37, 6.862, 2.357], [6.848, 11.689, 12.603], [8.901, 0.398, 10.602], [2.517, 3.059, 12.004], [11.267, 3.271, 6.665], [11.761, 6.435, 1.828], [5.05, 11.641, 10.839], [12.749, 4.931, 7.86], [12.009, 4.417, 11.525], [7.931, 2.002, 7.835], [11.179, 13.093, 5.059], [11.472, 0.914, 7.318], [9.519, 4.013, 3.688], [6.946, 0.926, 12.061], [12.445, 10.672, 7.684], [8.765, 8.467, 0.568], [8.99, 4.157, 6.529], [1.15, 4.812, 10.751], [11.878, 3.607, 4.282], [4.997, 11.188, 4.527], [0.75, 0.462, 7.11], [10.145, 3.558, 1.186], [9.422, 6.75, 12.119], [8.474, 1.781, 3.818], [4.884, 11.793, 0.987]], "S": [[10.473, 11.658, 1.745], [6.351, 5.964, 6.189], [6.304, 2.579, 3.924], [7.372, 8.645, 8.406], [5.153, 8.282, 11.312], [2.244, 9.874, 3.089], [6.798, 12.303, 3.6], [7.745, 9.047, 5.199], [5.122, 0.731, 10.669], [2.52, 9.082, 6.547], [8.991, 2.533, 9.75], [2.3, 7.594, 0.286], [7.162, 5.606, 9.725], [4.812, 0.9, 1.262], [11.575, 0.92, 12.421], [5.132, 8.141, 1.756], [1.672, 1.109, 11.217], [0.8, 3.444, 8.976], [0.615, 12.443, 0.887], [2.534, 6.732, 3.789], [11.484, 10.536, 12.074], [3.488, 11.346, 12.459]], "Se": [[8.962, 11.742, 7.333], [12.336, 8.736, 2.028], [5.336, 11.322, 6.928], [0.792, 12.066, 8.923], [12.602, 1.411, 3.778], [12.715, 8.256, 5.234], [8.888, 1.549, 1.448], [9.839, 6.497, 6.596], [4.954, 5.22, 12.608], [1.106, 2.957, 0.809], [3.899, 5.845, 8.882], [3.622, 13.164, 4.485], [5.632, 2.817, 7.905], [11.189, 5.609, 9.569]], "Si": [[11.798, 12.215, 0.171], [4.394, 7.374, 13.09], [5.425, 0.747, 3.298], [7.795, 7.478, 6.672], [5.325, 6.257, 10.604], [0.457, 1.051, 12.944], [10.731, 9.763, 0.753], [1.721, 8.514, 4.671], [5.894, 5.042, 8.085], [3.036, 8.09, 2.228], [7.329, 10.22, 6.951]]}}, "run_times": ["a learned potential's quench at 0.5 K/ps in LAMMPS, 4 melts to a run, 4 runs (399 to 401 atoms): 6,047 to 6,168 s each on 4 vCPUs (AMD EPYC).", "a learned potential's quench of 6 small cells in LAMMPS (81 atoms): 267 s on 4 vCPUs (AMD EPYC).", "r²SCAN-D3 relaxation, 6 runs (77 to 82 atoms): 57 to 310 s each on 16 vCPUs (AMD EPYC, Intel Xeon).", "r²SCAN-D3 single point, 6 runs (77 to 82 atoms): 11 to 37 s each on 16 vCPUs (AMD EPYC, Intel Xeon).", "HSE06 single point, 6 runs (77 to 82 atoms): 25 to 60 s each on 16 vCPUs (AMD EPYC, Intel Xeon)."]}